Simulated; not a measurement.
{"reaction": "Co(CH2CHCH2)(CO)2 + SiH2Cl2 → CoH(CH2CHCH2)(SiHCl2)(CO)2", "what": "Oxidative addition in the gas: the metal inserts into the Si–H bond of SiH2Cl2.", "abbreviations": {"CH2CHCH2": "allyl"}, "about": "One reaction of two uncharged molecules in the gas. The first is a precursor for atomic layer or chemical vapour deposition, a fragment of one or the product of its earlier exchanges, and the other a co-reactant, etchant, by-product or radical that it may meet. Such reactions run where doses overlap, and are only analogues of those on a surface. The reaction was listed by rule, so the same pair may react faster in another way, and its molecules may never have been made. Each is taken as a monomer, though some, such as BH3 and many of Al's, dimerise. Formulas show which atoms are joined, and no multiple bonds.", "method": {"program": "PySCF 2.15.1, in Gaussian basis sets with density fitting. Elements beyond Kr have scalar-relativistic core potentials, and lighter ones no relativity.", "search": "The learned potential OrbMol-v2 searched each molecule's shapes, conformers and spins. It sought the path from random guesses with the bonds half made, and by drawing the free molecules together, and followed each saddle down on both sides. Isomers of one complex are taken to interconvert freely.", "structures": "The lowest few forms of each molecule and the lowest path's saddles were relaxed in ωB97X-D3(BJ), in def2-TZVP with def2-SVP on C and H. So were that path's intermediates, and the reactants' complex and the deepest one where the potential binds them by over 34 kJ/mol, in one whole spin. That functional also gave the harmonic vibrations (by finite differences), the dipoles, the Mayer bond orders and the Hirshfeld charges, whose free atoms are spherical, spin-restricted Hartree–Fock ones.", "energies": "Single points on those structures in def2-TZVPD, with no counterpoise correction. ωB97M-V is the main method, and each molecule has the spin that is lowest in it. Open shells are unrestricted, and so is a singlet saddle, pair's complex or molecule with a partly filled d shell, where ωB97X-D3(BJ) finds that lower. Those states were tested for stability only in that functional, from which the others start. The d⁰ molecules of Cr, Ru and Os were tested too, unless a doubt says otherwise, but are taken as open shells only where all four functionals prefer that by 8 kJ/mol or more, since exact exchange favours it. Other singlet molecules are restricted and untested. r²SCAN has no exact exchange, and usually puts barriers too low. Spin–orbit coupling is left out, but for the levels of free O, OH and halogen atoms, which are from separate first-order PBE0 runs in our DFT code.", "thermal_terms": "Ideal gases at 1 bar, of rigid rotors with unscaled harmonic vibrations, each in one conformer. The entropy of modes under about 100 cm⁻¹ is damped by Grimme's formula. All the methods share these terms.", "rates": "Transition-state theory from the free reactants over each saddle, with Eckart's tunnelling. That is in series with their meeting, as hard spheres 5 Å across, and with the products' parting, by detailed balance with such a meeting (or for a single product, with its falling apart at kT/h). They're forward rates, in the limit of high pressure, with any complex in a steady state. An error of 10 kJ/mol changes one eightfold at 300 °C. The shared entropies' error can be tenfold too, and isn't in the spread."}, "known_errors": ["Against measurements on small molecules, ωB97M-V missed three of our five marks. Its reaction enthalpies are off by 7 kJ/mol on average (8%) in 27 cases with no transition metal, which passed, and by 20 (24%) in 14 with one, which missed. Its 16 rates of abstraction are off threefold on average, which passed. Its 12 other rates are off twentyfold, and their changes between like cases by 106%, which missed. The worst are its only two of transition metals: Ti(NMe2)4 with NH3 is ten million times too slow, for no known reason, and Fe(CO)4 with H2, which changes spin, 20,000 times too fast. Its 20 activation energies are off by 7 kJ/mol (42%), which missed. In that order CCSD(T), which lacks that Ti case, is off by 6%, 16%, elevenfold, eightfold and 21%. Four more cases have no calculated rate. Nearly all the rates are of silanes and germanes, and none is of Mo, W, Ru, Rh or Ir, nor of an exchange between centres, a silylation, an addition to an oxo or a transfer of O.", "In 47 random cases with a rate, most of them small, a separate search from other random starts gave one over ten times higher in 1 (2%), by 300,000 times, and over ten times lower in 2.", "DFT refines only the potential's lowest saddle for a stage, unless that fails. "], "molecules": {"Co(CH2CHCH2)(CO)2": {"spin": "singlet", "charges_e": ["Co -0.01"], "dipole_D": 2.02, "symmetry_number": 1}, "SiH2Cl2": {"spin": "singlet", "reacting_bonds": ["Si–H 1.47 Å, order 0.94"], "charges_e": ["Si +0.35"], "dipole_D": 1.23, "symmetry_number": 2}, "CoH(CH2CHCH2)(SiHCl2)(CO)2": {"spin": "singlet", "reacting_bonds": ["Co–Si 2.20 Å, order 0.79", "Co–H 1.49 Å, order 0.61"], "charges_e": ["Co -0.05"], "dipole_D": 4.96, "symmetry_number": 1}}, "the_parted_bond_in_the_product": "Si–H 1.94 Å, order 0.25", "reaction_enthalpy_at_298_K_kJ_mol": {"ωB97M-V": -54.9, "PW6B95-D3(BJ)": -38.5, "PBE0-D3(BJ)": -51.1, "r²SCAN-D4": -60.3, "range": "21.8 kJ/mol, 43% of their mean size", "signs": "agree"}, "of_which_zero_point_kJ_mol": 7.7, "reaction_entropy_at_298_K_J_mol_K": -180.2, "ωB97M-V_reaction_free_energy_at_1_bar_kJ_mol": {"100 °C": 12.9, "200 °C": 31.6, "300 °C": 50.1, "400 °C": 68.6}, "paths": [{"whole_spin": "singlet", "tries": 80, "path": "The lowest found. A lower one may exist."}], "rates": {"no_saddle": "The methods enter only by the reaction's free energy, so their agreement says nothing of the rate's error.", "°C": [100, 200, 300, 400], "log10_rate_constant_cm3_per_molecule_and_s": {"ωB97M-V": [-9.6, -9.9, -10.6, -11.2], "PW6B95-D3(BJ)": [-10.5, -11.5, -12.1, -12.5], "PBE0-D3(BJ)": [-9.6, -10.2, -11.0, -11.5], "r²SCAN-D4": [-9.6, -9.6, -10.2, -10.8], "range": [0.9, 1.9, 1.9, 1.7]}, "ωB97M-V_log10_chance_per_collision": [0.0, -0.4, -1.2, -1.8], "ωB97M-V_limited_at_300_°C_by": "the product's own free energy, as it can't fall apart faster than kT/h, so this is only a ceiling"}, "doubts": ["A single product has to lose its energy in collisions, so at a reactor's low pressure the rate can be far lower, or the product may fall apart in another way.", "Some of these results are doubtful; see the notes after them."], "notes_on_the_results": {"doubts": ["In ωB97X-D3(BJ) CoH(CH2CHCH2)(SiHCl2)(CO)2 has a singlet form at least 21 kJ/mol lower, in which a new C–H bond has formed, so it may not last.", "In the product the parted bond is only 0.47 Å longer than it was, so some of it remains, as a bridge or as in a σ complex."]}, "run_times": ["search over shapes, conformers and spins, with the learned potential OrbMol-v2, 3 runs (5 to 18 atoms): 13 to 87 s each on 4 vCPUs (AMD EPYC, Intel Xeon).", "ωB97X-D3(BJ) relaxations and vibrations, and single points in four functionals, in PySCF (13 atoms): 1,079 s on 8 vCPUs (AMD EPYC).", "ωB97X-D3(BJ) relaxations and vibrations, and single points in four functionals, in PySCF (5 atoms): 66 s on 4 vCPUs (AMD EPYC).", "ωB97X-D3(BJ) relaxations and vibrations, and single points in four functionals, in PySCF, 2 runs (18 atoms): 2,539 to 5,283 s each on 16 vCPUs (AMD EPYC).", "search for a reaction's path, with the learned potential OrbMol-v2 (18 atoms): 306 s on 16 vCPUs (Intel Xeon).", "ωB97X-D3(BJ) single points along a path, in PySCF (18 atoms): 1,001 s on 16 vCPUs (Intel Xeon)."]}